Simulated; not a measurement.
{"reaction": "RuCp2 + Si(OH)(NH2)3 → Ru(OSi(NH2)3)Cp + CpH", "site": "Si(OH)(NH2)3 stands for a silanol on nitride. The surface is silicon nitride.", "what": "Exchange. It breaks Ru–C and H–O, and makes Ru–O and H–C.", "abbreviations": {"CpH": "cyclopentadiene, C5H6", "Cp": "cyclopentadienyl, C5H5"}, "about": "In area-selective deposition, unwanted growth often starts at a few sites or flaws of the surface that should stay bare. This is one first reaction at such a site, of a precursor, a fragment of one, an inhibitor, a co-reactant or a by-product. The second reactant is a small molecule that stands for one site of a surface, and its other groups only cap the bonds that would go on into the solid. It's free in the gas, so it lacks the solid's stiffness, crowding and neighbouring sites, and a cap that bends round and binds can set a value or a trend. Each molecule is taken as a monomer, though some dimerise, as many of Al's do. The entropies and rates are those of two free molecules, so they don't give a chance of sticking to a surface. The reaction was listed by rule, so the same pair may react faster in another way, and its molecules may never have been made. A complex may be held by a cap, and needn't be the lowest. Formulas show which atoms were joined at the start, and no multiple bonds.", "method": {"program": "PySCF 2.15.1, in Gaussian basis sets with density fitting. Elements beyond Kr have scalar-relativistic core potentials, and lighter ones no relativity.", "search": "The learned potential OrbMol-v2 searched each molecule's shapes, conformers and spins. It sought the path from random guesses with the bonds half made, and by drawing the free molecules together, and followed each saddle down on both sides. Isomers of one complex are taken to interconvert freely.", "structures": "The lowest few forms of each molecule and the lowest path's saddles were relaxed in ωB97X-D3(BJ), in def2-TZVP with def2-SVP on C and H. So were that path's intermediates, and the reactants' complex and the deepest one where the potential binds them by over 34 kJ/mol, in one whole spin. That functional also gave the harmonic vibrations (by finite differences), the dipoles, the Mayer bond orders and the Hirshfeld charges, whose free atoms are spherical, spin-restricted Hartree–Fock ones.", "energies": "Single points on those structures in def2-TZVPD, with no counterpoise correction. ωB97M-V is the main method, and each molecule has the spin that is lowest in it. Open shells are unrestricted, and so is a singlet saddle, pair's complex or molecule with a partly filled d shell, where ωB97X-D3(BJ) finds that lower. Those states were tested for stability only in that functional, from which the others start. The d⁰ molecules of Cr, Ru and Os were tested too, unless a doubt says otherwise, but are taken as open shells only where all four functionals prefer that by 8 kJ/mol or more, since exact exchange favours it. Other singlet molecules are restricted and untested. r²SCAN has no exact exchange, and usually puts barriers too low. Spin–orbit coupling is left out, but for the levels of free O, OH and halogen atoms, which are from separate first-order PBE0 runs in our DFT code.", "thermal_terms": "Ideal gases at 1 bar, of rigid rotors with unscaled harmonic vibrations, each in one conformer. The entropy of modes under about 100 cm⁻¹ is damped by Grimme's formula. All the methods share these terms.", "rates": "Transition-state theory from the free reactants over each saddle, with Eckart's tunnelling. That is in series with their meeting, as hard spheres 5 Å across, and with the products' parting, by detailed balance with such a meeting (or for a single product, with its falling apart at kT/h). They're forward rates, in the limit of high pressure, with any complex in a steady state. An error of 10 kJ/mol changes one eightfold at 300 °C. The shared entropies' error can be tenfold too, and isn't in the spread."}, "known_errors": ["Against measurements on small molecules, ωB97M-V missed three of our five marks. Its reaction enthalpies are off by 7 kJ/mol on average (8%) in 27 cases with no transition metal, which passed, and by 20 (24%) in 14 with one, which missed. Its 16 rates of abstraction are off threefold on average, which passed. Its 12 other rates are off twentyfold, and their changes between like cases by 106%, which missed. The worst are its only two of transition metals: Ti(NMe2)4 with NH3 is ten million times too slow, for no known reason, and Fe(CO)4 with H2, which changes spin, 20,000 times too fast. Its 20 activation energies are off by 7 kJ/mol (42%), which missed. In that order CCSD(T), which lacks that Ti case, is off by 6%, 16%, elevenfold, eightfold and 21%. Four more cases have no calculated rate. Nearly all the rates are of silanes and germanes, and none is of Mo, W, Ru, Rh or Ir, nor of an exchange between centres, a silylation, an addition to an oxo or a transfer of O.", "In 47 random cases with a rate, most of them small, a separate search from other random starts gave one over ten times higher in 1 (2%), by 300,000 times, and over ten times lower in 2.", "DFT refines only the potential's lowest saddle for a stage, unless that fails. ", "No site's model was checked against a measurement on a surface. So a small difference between two sites may be chance."], "molecules": {"RuCp2": {"spin": "singlet", "reacting_bonds": ["Ru–C 2.17 Å, order 0.49; summed over that group's 5 donor atoms, 2.44"], "charges_e": ["Ru +0.30"], "dipole_D": 0.0, "symmetry_number": 10}, "Si(OH)(NH2)3": {"spin": "singlet", "reacting_bonds": ["H–O 0.96 Å, order 0.94"], "dipole_D": 1.44, "symmetry_number": 1}, "Ru(OSi(NH2)3)Cp": {"spin": "singlet", "reacting_bonds": ["Ru–O 2.01 Å, order 0.57"], "charges_e": ["Ru +0.34"], "dipole_D": 2.76, "symmetry_number": 1}, "CpH": {"spin": "singlet", "reacting_bonds": ["H–C 1.11 Å, order 0.92"], "dipole_D": 0.49, "symmetry_number": 2}}, "reaction_enthalpy_at_298_K_kJ_mol": {"ωB97M-V": 201.1, "PW6B95-D3(BJ)": 204.7, "PBE0-D3(BJ)": 204.1, "r²SCAN-D4": 192.8, "range": "11.9 kJ/mol, 6% of their mean size", "signs": "agree"}, "of_which_zero_point_kJ_mol": -2.4, "reaction_entropy_at_298_K_J_mol_K": 24.4, "ωB97M-V_reaction_free_energy_at_1_bar_kJ_mol": {"100 °C": 192.6, "200 °C": 191.2, "300 °C": 190.0, "400 °C": 189.1}, "paths": [{"whole_spin": "singlet", "tries": 200, "path": "The lowest found. A lower one may exist.", "stages": [{"saddle_between": "the reactants' complex and the products' complex, by descents on the potential, whose saddle is like this one", "imaginary_mode_cm-1": "1368i", "enthalpy_over_the_free_reactants_at_298_K_kJ_mol": {"ωB97M-V": 170.0, "PW6B95-D3(BJ)": 174.9, "PBE0-D3(BJ)": 159.6, "r²SCAN-D4": 144.9, "range": "30.0 kJ/mol, 18% of their mean size", "signs": "agree"}, "of_which_zero_point_kJ_mol": -8.9, "entropy_at_298_K_J_mol_K": -179.4, "parting": ["Ru–C 2.39 Å, order 0.42; summed over that group's 5 donor atoms, 0.85", "H–O 1.24 Å, order 0.38"], "forming": ["Ru–O 2.18 Å, order 0.37", "H–C 1.38 Å, order 0.52"], "other_bonds_between_the_two": ["Ru–N 2.18 Å, order 0.41"], "charge_on_the_first_reactants_atoms_e": 0.0, "structure_Å": "Ru 0.00 0.00 0.00; C -2.04 0.58 0.11; H -2.65 0.63 1.01; C -1.91 -0.55 -0.78; H -2.37 -1.53 -0.65; C -1.06 -0.17 -1.86; H -0.74 -0.81 -2.67; C -0.66 1.19 -1.67; H -0.02 1.78 -2.33; C -1.26 1.64 -0.45; H -1.14 2.63 0.00; C 3.12 0.76 0.52; H 4.00 1.04 -0.06; C 1.87 1.51 0.47; H 1.64 2.26 -0.28; C 1.15 1.27 1.66; H 0.30 1.85 2.01; C 2.01 0.48 2.53; H 1.76 0.16 3.55; C 3.18 0.21 1.87; H 4.02 -0.38 2.26; N 0.18 -1.64 1.43; H -0.68 -2.15 1.59; H 0.56 -1.31 2.30; Si 1.32 -2.43 0.32; N 0.53 -3.58 -0.65; H 0.47 -4.55 -0.41; H 0.27 -3.37 -1.60; N 2.50 -3.25 1.26; H 2.93 -2.75 2.02; H 3.17 -3.83 0.79; O 1.76 -1.14 -0.58; H 2.59 -0.34 -0.12"}], "lowest_complexes_found": [{"what": "the products' complex", "enthalpy_over_the_free_reactants_at_298_K_kJ_mol": {"ωB97M-V": 123.2, "PW6B95-D3(BJ)": 131.7, "PBE0-D3(BJ)": 121.0, "r²SCAN-D4": 103.3, "range": "28.4 kJ/mol, 24% of their mean size", "signs": "agree"}, "entropy_at_298_K_J_mol_K": -181.7, "parting": ["Ru–C 2.16 Å, order 0.62; summed over that group's 5 donor atoms, 1.31", "H–O 2.25 Å, order 0.00"], "forming": ["Ru–O 2.11 Å, order 0.50", "H–C 1.10 Å, order 0.90"], "other_bonds_between_the_two": ["Ru–N 2.15 Å, order 0.48"], "charge_on_the_first_reactants_atoms_e": 0.2}]}], "rates": {"°C": [100, 200, 300, 400], "log10_rate_constant_cm3_per_molecule_and_s": {"ωB97M-V": [-39.7, -34.5, -31.2, -28.8], "PW6B95-D3(BJ)": [-40.4, -35.1, -31.6, -29.2], "PBE0-D3(BJ)": [-38.2, -33.4, -30.2, -28.0], "r²SCAN-D4": [-36.2, -31.8, -28.9, -26.8], "range": [4.2, 3.3, 2.7, 2.4]}, "ωB97M-V_log10_chance_per_collision": [-30.1, -25.0, -21.7, -19.3], "ωB97M-V_limited_at_300_°C_by": "a saddle", "ωB97M-V_tunnelling_factor_at_the_highest_saddle": [1.0, 1.0, 1.0, 1.0]}, "doubts": ["Some of these results are doubtful; see the notes after them."], "notes_on_the_results": {"doubts": ["In the product the new group has bent back and binds the metal again (Ru–N 2.19 Å, order 0.39), which lowers its enthalpy and entropy. A surface may not allow that, unless it's by a neighbouring group of the site itself.", "The highest saddle is also held by another of the model's groups (Ru–N 2.18 Å, order 0.41). Unless that is a neighbouring group of the site itself, a surface may not offer it, so the saddle may lie too low.", "On the potential the singlet saddle's descent towards the reactants stops in a strained form, about 149 kJ/mol over them. The way between the two wasn't sought, so the barrier may be higher."]}, "run_times": ["search over shapes, conformers and spins, with the learned potential OrbMol-v2, 4 runs (11 to 22 atoms): 20 to 195 s each on 4 vCPUs (AMD EPYC, Intel Xeon).", "ωB97X-D3(BJ) relaxations and vibrations, and single points in four functionals, in PySCF, 2 runs (12 to 21 atoms): 212 to 1,878 s each on 8 vCPUs (AMD EPYC).", "ωB97X-D3(BJ) relaxations and vibrations, and single points in four functionals, in PySCF (22 atoms): 2,590 s on 16 vCPUs (AMD EPYC).", "ωB97X-D3(BJ) relaxations and vibrations, and single points in four functionals, in PySCF (11 atoms): 154 s on 4 vCPUs (AMD EPYC).", "search for a reaction's path, with the learned potential OrbMol-v2, 2 runs (33 atoms): 1,781 to 1,788 s each on 16 vCPUs (AMD EPYC).", "ωB97X-D3(BJ) saddle search and vibrations, and single points in four functionals, in PySCF (33 atoms): 4,814 s on 32 vCPUs (Intel Xeon).", "ωB97X-D3(BJ) relaxation of a complex, its vibrations, and single points in four functionals, in PySCF (33 atoms): 4,176 s on 32 vCPUs (AMD EPYC)."]}